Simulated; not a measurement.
{"series": "Core-level shifts of Sn in silicon", "what_changes": "its site, its partner and the charge", "about": "These values are gathered from the members' own records, and the series may have further members that aren't given here. A pair of members is compared in the methods that have both. The methods disagree on it if two put it in opposite orders, each by more than any stated margin, and it's otherwise too close to tell if one is within that margin. Signs are counted likewise. A percentage is null where the mean size is within the margin. Agreement between methods doesn't show that they're right.", "quantities": [{"quantity": "its Sn 3d shift, against the line of Sn_Si(0) in the same crystal, in eV", "methods_and_checks": ["Each is a ΔSCF shift in VASP, with a whole core hole, on r²SCAN's structure in a cell of 216 sites, and is positive for a higher binding energy. A small v is a vacancy. This method missed its lab check: r²SCAN's shifts of hosts' atoms were a mean 56% off those measured for the same bonds at surfaces, at interfaces and in films, mostly too large at charged defects and too small at neutral ones, and its shifts of guests were 89% off. That of Si–H in silicon had the wrong sign, and no metal's line was checked. With one k-point, atoms that should be alike beside a deep defect in silicon can differ in their places and shifts, and the most shifted of them is the one given. "], "members": [{"member": "As_Si–Sn_Si(+1)", "note": "The Sn has 3 Si at 2.53 Å and 1 As at 2.61 Å.", "r²SCAN": 0.69, "HSE06": 0.71, "PBEsol": 0.63}, {"member": "Au_Si–Sn_Si(-1)", "note": "The Sn has 3 Si at 2.53 to 2.56 Å and 1 Au at 2.64 Å. With the hole the lowest empty level lies only 0.08 eV in r²SCAN and 0.04 eV in PBEsol above the highest filled one, at this k-point, and the far atoms feel only part of the charge that they do of a hole in the perfect crystal (74% in PBEsol). So some charge may have fallen towards that hole, or another final state may lie close by, and this shift is less sure.", "r²SCAN": -0.07, "HSE06": 0.02, "PBEsol": -0.1}, {"member": "B_Si–Sn_Si(-1)", "note": "The Sn has 1 B at 2.29 Å and 3 Si at 2.56 Å.", "r²SCAN": -0.4, "HSE06": -0.4, "PBEsol": -0.36}, {"member": "Bi_Si–Sn_Si(+1)", "note": "The Sn has 3 Si at 2.51 Å and 1 Bi at 2.79 Å.", "r²SCAN": 0.51, "HSE06": 0.53, "PBEsol": 0.48}, {"member": "C_Si–Sn_Si(0)", "note": "The Sn has 1 C at 2.28 Å and 3 Si at 2.57 Å.", "r²SCAN": 0.41, "HSE06": 0.43, "PBEsol": 0.37}, {"member": "Ge_Si–Sn_Si(0)", "note": "The Sn has 3 Si at 2.53 Å and 1 Ge at 2.57 Å.", "r²SCAN": 0.0, "HSE06": 0.0, "PBEsol": 0.0}, {"member": "N_Si–Sn_Si(+1)", "note": "The Sn has 1 N at 2.41 Å and 3 Si at 2.57 Å. With the hole the lowest empty level lies only 0.07 eV in r²SCAN and 0.03 eV in PBEsol above the highest filled one, at this k-point, and the far atoms feel only part of the charge that they do of a hole in the perfect crystal (60% in PBEsol). So some charge may have fallen towards that hole, or another final state may lie close by, and this shift is less sure.", "r²SCAN": 1.1, "HSE06": 1.21, "PBEsol": 0.96}, {"member": "N_Si–Sn_Si(-1)", "note": "The Sn has 3 Si at 2.55 to 2.56 Å and 1 N at 2.98 Å.", "r²SCAN": -1.02, "HSE06": -1.04, "PBEsol": -0.86}, {"member": "Pt_Si–Sn_Si(+2)", "note": "The Sn has 3 Si at 2.55 to 2.56 Å and 1 Pt at 2.59 Å. With the hole the far atoms feel only part of the charge that they do of a hole in the perfect crystal (50% in r²SCAN, 64% in HSE06 and 55% in PBEsol). So some charge may have fallen towards that hole, or another final state may lie close by, and this shift is less sure.", "r²SCAN": 0.75, "HSE06": 0.89, "PBEsol": 0.67}, {"member": "Pt_Si–Sn_Si(0)", "note": "The Sn has 3 Si at 2.56 Å and 1 Pt at 2.58 Å. In the search for starts, another spin was too close to this closed shell to tell which is lower. With the hole the far atoms feel only part of the charge that they do of a hole in the perfect crystal (71% in PBEsol). So some charge may have fallen towards that hole, or another final state may lie close by, and this shift is less sure.", "r²SCAN": 0.23, "HSE06": 0.32, "PBEsol": 0.18}, {"member": "S_Si–Sn_Si(+2)", "note": "The Sn has 3 Si at 2.53 Å and 1 S at 2.69 Å. With the hole the lowest empty level lies only 0.16 eV in r²SCAN and 0.07 eV in PBEsol above the highest filled one, at this k-point, and the far atoms feel only part of the charge that they do of a hole in the perfect crystal (63% in PBEsol). So some charge may have fallen towards that hole, or another final state may lie close by, and this shift is less sure.", "r²SCAN": 1.36, "HSE06": 1.44, "PBEsol": 1.22}, {"member": "S_Si–Sn_Si(0)", "note": "The Sn has 3 Si at 2.53 Å and 1 S at 2.63 Å.", "r²SCAN": 0.44, "HSE06": 0.42, "PBEsol": 0.45}, {"member": "Sb_Si–Sn_Si(+1)", "note": "The Sn has 3 Si at 2.52 Å and 1 Sb at 2.74 Å.", "r²SCAN": 0.57, "HSE06": 0.58, "PBEsol": 0.53}, {"member": "Se_Si–Sn_Si(+2)", "note": "The Sn has 3 Si at 2.53 Å and 1 Se at 2.74 Å. With the hole the lowest empty level lies only 0.07 eV in PBEsol above the highest filled one, at this k-point. So some charge may have fallen towards that hole, or another final state may lie close by, and this shift is less sure.", "r²SCAN": 1.3, "HSE06": 1.36, "PBEsol": 1.18}, {"member": "Se_Si–Sn_Si(0)", "note": "The Sn has 3 Si at 2.52 Å and 1 Se at 2.70 Å.", "r²SCAN": 0.44, "HSE06": 0.43, "PBEsol": 0.43}, {"member": "Sn_Si–C_i(0)", "note": "The Sn has 4 Si at 2.55 to 2.67 Å.", "r²SCAN": 0.21, "HSE06": 0.24, "PBEsol": 0.19}, {"member": "Sn_Si–Cu_i(+1)", "note": "The Sn has 4 Si at 2.53 to 2.59 Å and 1 Cu at 2.77 Å.", "r²SCAN": 0.43, "HSE06": 0.45, "PBEsol": 0.41}, {"member": "Sn_Si–F_i(-1)", "note": "The Sn has 4 Si at 2.55 to 2.61 Å.", "r²SCAN": -0.61, "HSE06": -0.62, "PBEsol": -0.56}, {"member": "Sn_Si–H_i(+1)", "note": "The Sn has 1 H at 1.85 Å and 3 Si at 2.50 to 2.52 Å.", "r²SCAN": 1.02, "HSE06": 1.08, "PBEsol": 0.92}, {"member": "Sn_Si–H_i(-1)", "note": "The Sn has 4 Si at 2.56 to 2.70 Å.", "r²SCAN": -0.71, "HSE06": -0.73, "PBEsol": -0.63}, {"member": "Sn_Si–Li_i(+1)", "note": "The Sn has 4 Si at 2.52 to 2.58 Å and 1 Li at 2.78 Å.", "r²SCAN": 0.42, "HSE06": 0.43, "PBEsol": 0.39}, {"member": "Sn_Si–N_i(+1)", "note": "The Sn has 5 Si at 2.55 to 3.22 Å.", "r²SCAN": 0.59, "HSE06": 0.66, "PBEsol": 0.54}, {"member": "Sn_Si–N_i(-1)", "note": "The Sn has 4 Si at 2.55 to 2.61 Å.", "r²SCAN": -0.1, "HSE06": -0.08, "PBEsol": -0.1}, {"member": "Sn_Si–Na_i(+1)", "note": "The Sn has 4 Si at 2.52 to 2.62 Å and 1 Na at 2.83 Å.", "r²SCAN": 0.39, "HSE06": 0.4, "PBEsol": 0.37}, {"member": "Sn_Si–Si_i(+2)", "note": "The Sn has 5 Si at 2.52 to 2.84 Å.", "r²SCAN": 0.87, "HSE06": 0.91, "PBEsol": 0.82}, {"member": "Sn_Si–Te_Si(+2)", "note": "The Sn has 3 Si at 2.52 Å and 1 Te at 2.83 Å.", "r²SCAN": 1.19, "HSE06": 1.24, "PBEsol": 1.1}, {"member": "Sn_Si–Te_Si(0)", "note": "The Sn has 3 Si at 2.51 to 2.52 Å and 1 Te at 2.85 Å. With the hole the far atoms feel only part of the charge that they do of a hole in the perfect crystal (64% in r²SCAN, 66% in HSE06 and 61% in PBEsol). So some charge may have fallen towards that hole, or another final state may lie close by, and this shift is less sure.", "r²SCAN": 0.28, "HSE06": 0.25, "PBEsol": 0.29}, {"member": "Sn_Si–Zn_Si(-2)", "note": "The Sn has 1 Zn at 2.52 Å and 3 Si at 2.54 Å.", "r²SCAN": -1.19, "HSE06": -1.2, "PBEsol": -1.08}, {"member": "Sn_Si–v_Si(-2)", "note": "The Sn has 6 Si at 2.81 Å.", "r²SCAN": -0.51, "HSE06": -0.4, "PBEsol": -0.47}], "agreement": {"margin": 0.1, "all methods": {"on_each_member's_sign": {"agree": 26, "disagree": 0, "too_close_to_tell": 3}, "on_each_pair's_order": {"agree": 357, "disagree": 0, "too_close_to_tell": 49}}, "HSE06 against r²SCAN": {"on_each_member's_sign": {"agree": 26, "disagree": 0, "too_close_to_tell": 3}, "on_each_pair's_order": {"agree": 366, "disagree": 0, "too_close_to_tell": 40}, "mean_difference": 0.0324, "mean_absolute_difference_as_percent_of_the_mean_size": 6.6, "mean_absolute_difference_in_changes_between_members_as_percent_of_their_mean_size": 6.8}, "PBEsol against r²SCAN": {"on_each_member's_sign": {"agree": 26, "disagree": 0, "too_close_to_tell": 3}, "on_each_pair's_order": {"agree": 361, "disagree": 0, "too_close_to_tell": 45}, "mean_difference": -0.0214, "mean_absolute_difference_as_percent_of_the_mean_size": 9.1, "mean_absolute_difference_in_changes_between_members_as_percent_of_their_mean_size": 10.2}}}]}